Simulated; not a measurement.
{"property": "nucleation of a metal on a surface: a small cluster, flat against heaped", "metal": "Ti", "atoms": 6, "substrate": "graphene", "series": ["Ti clusters on graphene, by the number of atoms", "Clusters of 6 atoms on graphene, by the metal", "Clusters of 6 Ti atoms, by the substrate"], "slab": "It's one free-standing layer. Its cell has 50 atoms.", "method": "Plane-wave PAW DFT in our DFT code, with a dipole correction, a 4×4 k-mesh and 0.05 eV of Gaussian smearing, from which the energies are extrapolated to none. r²SCAN+rVV10 (cutoff 450 eV) chose the structures. PBEsol (420 eV) and rev-vdW-DF2 (420 eV) relaxed those again wherever they give a value, with no wider search. Each of these has its own lattice constant. In our DFT code each final energy had a search for lower electronic states with collinear spins, which doesn't try every magnetic order. There is no spin–orbit, zero-point or thermal term, and no vibrations were calculated. The free atom is in each method's lowest state, which needn't be the real atom's.", "search": "The learned potentials PET-MAD-S v1.6.0 and PET-OMat-S v1.0.0 (with D3) and a third one relaxed 490 random, grown and altered starts, and any that split or came within 4.3 Å of its periodic image was dropped. r²SCAN+rVV10 at 450 eV on a 2×2 k-mesh shifted off Γ began to relax 23 of their low structures, and went on with 8, of which 4 had the full settings. A potential also chose some of the relaxations' steps, but every structure here ends on DFT's own forces (at most 0.06 eV/Å, or 0.08 in the other relaxed methods).", "definitions": "A cluster is heaped if an atom sits on top of others, or stands over 1.2 Å above one and clearly further from the slab, so an upright one counts. Any other is called flat, and can be tilted, puckered or even three-dimensional. Either may be a saddle. One under which a bond of the slab has parted counts apart, as reacted. Reactions, alloying and defects weren't searched for. But for their difference, the energies are of the lower of flat and heaped, and a positive binding is a gain.", "known_errors": "This method missed our own marks against measurements. In r²SCAN+rVV10, dimers' binding on metals had a median error of 47% (0.09 eV; always guessing the measured median gives 34%), too strong in 6 of 14, with the right sign in 10 of 11 changes over 0.1 eV. Lone atoms' binding, nearly all on metals, had a median error of 26% (0.53 eV; always guessing the measured median gives 15%), too strong in 21 of 26, with the right sign in 48 of 62 changes over 0.1 eV. Whether the flat cluster of six is the lower gave the observed wetting in 50 of 59 pairs, and wrongly said 'wets' in 9 and 'does not wet' in 0, while guessing that metals alone are wetted gets 50. No nitride, silica or passivated face was among these. A search of twice the effort from another seed, on 25 random pairs of this sort, ended over 0.1 eV lower for 8 of 129 structures and as much higher for 1 (by at most 1.2 eV, or 11% of that one's binding against free atoms). It found 6 forms that the first hadn't, and missed 3. With a denser mesh (and a metal one layer thicker) or a wider sheet, the binding per atom of 12 clusters of four against free atoms moved by at most 0.09 eV (2%). Heaped less flat moved by at most 0.11 eV (10% of its mean size), but for one case whose new search missed the lowest heap, by 2.0 eV.", "energies_eV": {"heaped less flat, for the whole cluster (positive if flat is lower)": {"r²SCAN+rVV10": -0.93, "PBEsol": -0.95, "rev-vdW-DF2": -0.95}, "binding per atom, against lone adatoms": {"r²SCAN+rVV10": 1.51}, "binding of the last atom, against a lone adatom": {"r²SCAN+rVV10": 1.89}, "energy per atom over the bulk metal": {"r²SCAN+rVV10": 1.89, "PBEsol": 1.84, "rev-vdW-DF2": 1.83}, "binding per atom, against free atoms": {"r²SCAN+rVV10": 2.98, "PBEsol": 3.98, "rev-vdW-DF2": 3.56}, "binding against two clusters, of 4 and 2 atoms": {"PBEsol": 2.65, "rev-vdW-DF2": 2.54}, "binding against two clusters, of 3 and 3 atoms": {"r²SCAN+rVV10": 2.37, "PBEsol": 2.26, "rev-vdW-DF2": 2.47}}, "agreement_on_the_sign": {"heaped less flat, for the whole cluster (positive if flat is lower)": "all 3 methods agree", "binding per atom, against lone adatoms": "all 3 methods agree"}, "structures_in_r²SCAN+rVV10": {"surface_cell_ang": [[12.27, 0.0], [6.14, 10.63]], "flat": {"shape": "planar", "raised_atoms": 0, "distances_between_neighbours_ang": [2.59, 2.59, 2.65, 2.68, 2.68, 2.75, 2.75, 2.8, 2.8], "each_atom's_nearest_in_the_slab_ang": ["C 2.31, C 2.33, C 2.33, C 2.36, C 2.36, C 2.36", "C 2.18, C 2.46", "C 2.20, C 2.46", "C 2.29, C 2.32, C 2.34, C 2.37, C 2.38, C 2.39", "C 2.20, C 2.46", "C 2.29, C 2.32, C 2.34, C 2.37, C 2.38, C 2.39"], "heights_over_the_clean_slab's_highest_atom_but_H_ang": [1.81, 1.97, 2.05, 1.82, 2.05, 1.82], "largest_move_of_a_slab_atom_but_H_ang": 0.21, "bader_charge_e": 3.55, "atoms'_Hirshfeld_moments_muB": [0.9, -0.5, 1.0, -1.3, 1.0, -1.3], "moment_of_the_cell_muB": 0.0, "work_function_eV": 3.4, "binding_within_the_cluster_lifted_off_and_frozen_eV": 10.0, "binding_of_that_frozen_cluster_to_the_slab_eV": 6.98, "distance_to_its_periodic_image_ang": 7.5, "atoms_from_its_middle_ang": ["Ti 0.00 2.26 -0.11", "Ti 0.00 -0.38 0.05", "Ti -2.40 0.82 0.13", "Ti -2.38 -1.76 -0.10", "Ti 2.40 0.82 0.13", "Ti 2.38 -1.76 -0.10"], "nearest_slab_atoms_ang": ["C 0.00 -0.46 -2.13", "C 2.48 0.98 -2.06", "C -2.48 0.98 -2.06", "C -2.47 -0.45 -1.97", "C 2.47 -0.45 -1.97", "C 0.00 0.95 -2.01", "C -1.23 -1.17 -2.03", "C 1.23 -1.17 -2.03", "C 1.24 1.68 -1.99", "C -1.24 1.68 -1.99", "C -3.70 -1.17 -1.94", "C 3.70 -1.17 -1.94", "C 1.23 3.10 -1.94", "C 0.00 3.81 -1.89", "C -1.23 3.10 -1.94", "C -1.23 -2.60 -2.00", "C 1.23 -2.60 -2.00", "C 3.69 -2.59 -1.91", "C -3.69 -2.59 -1.91", "C 2.46 -3.30 -1.93", "C -2.46 -3.30 -1.93", "C 3.70 1.68 -1.93", "C -3.70 1.68 -1.93", "C 4.92 0.97 -1.87", "C -4.92 0.97 -1.87", "C 3.69 3.10 -1.88", "C -3.69 3.10 -1.88", "C 4.93 -0.45 -1.89", "C -4.93 -0.45 -1.89"]}, "heaped": {"shape": "three-dimensional", "raised_atoms": 2, "distances_between_neighbours_ang": [2.32, 2.56, 2.63, 2.63, 2.63, 2.63, 2.63, 2.63, 2.82, 2.82, 2.82, 2.82], "each_atom's_nearest_in_the_slab_ang": ["C 4.13", "C 2.38, C 2.38, C 2.39, C 2.39, C 2.44, C 2.44", "C 2.38, C 2.38, C 2.39, C 2.39, C 2.44, C 2.44", "C 4.14"], "heights_over_the_clean_slab's_highest_atom_but_H_ang": [4.32, 2.08, 2.08, 1.94, 1.94, 4.32], "largest_move_of_a_slab_atom_but_H_ang": 0.21, "bader_charge_e": 2.58, "atoms'_Hirshfeld_moments_muB": [1.4, 0.0, 0.0, 1.5, 1.5, 1.4], "moment_of_the_cell_muB": 6.2, "work_function_eV": 3.04, "binding_within_the_cluster_lifted_off_and_frozen_eV": 12.88, "binding_of_that_frozen_cluster_to_the_slab_eV": 5.03, "distance_to_its_periodic_image_ang": 8.6, "atoms_from_its_middle_ang": ["Ti 0.00 1.16 1.54", "Ti -1.28 0.00 -0.70", "Ti 1.28 0.00 -0.70", "Ti 0.00 2.30 -0.84", "Ti 0.00 -2.30 -0.84", "Ti 0.00 -1.16 1.54"], "nearest_slab_atoms_ang": ["C 1.25 1.44 -2.61", "C -1.25 1.44 -2.61", "C -1.25 -1.44 -2.61", "C 1.25 -1.44 -2.61", "C 0.00 0.72 -2.58", "C 0.00 -0.72 -2.58", "C 1.24 2.86 -2.76", "C -1.24 -2.86 -2.76", "C -1.24 2.86 -2.76", "C 1.24 -2.86 -2.76", "C 0.00 3.56 -2.86", "C 0.00 -3.56 -2.86", "C -2.48 -0.71 -2.69", "C 2.48 0.71 -2.69", "C 2.48 -0.71 -2.69", "C -2.48 0.71 -2.69", "C 0.00 4.97 -2.88", "C 0.00 -4.98 -2.88"]}}, "lone_adatom": {"binding_against_the_free_atom_eV": {"r²SCAN+rVV10": 1.47}, "in_r²SCAN+rVV10": {"each_atom's_nearest_in_the_slab_ang": ["C 2.36, C 2.36, C 2.36, C 2.36, C 2.36, C 2.36"], "heights_over_the_clean_slab's_highest_atom_but_H_ang": [1.86], "largest_move_of_a_slab_atom_but_H_ang": 0.02, "bader_charge_e": 0.83, "atoms'_Hirshfeld_moments_muB": [2.6], "moment_of_the_cell_muB": 3.2, "work_function_eV": 3.53}}, "free_atom's_unpaired_electrons": {"r²SCAN+rVV10": 4.0, "PBEsol": 4.0, "rev-vdW-DF2": 3.5, "r²SCAN+rVV10 in VASP": 4.0}, "bulk_metal_cohesive_energy_eV": {"r²SCAN+rVV10": 4.87, "PBEsol": 5.82, "rev-vdW-DF2": 5.38}, "clean_slab_in_r²SCAN+rVV10": {"work_function_eV": 4.27}, "other_runs": "Those of the lone adatom, the clean slab and the other references are in this pair's record of two atoms, and each smaller cluster's in its own.", "run_times": ["relaxations with a learned potential, and not DFT, 5 runs (56 atoms): 1 to 10 s each on one shared H100.", "search for a cluster's structures on the learned potential PET-MAD-S v1.6.0 (56 atoms): 574 s on 8 vCPUs (AMD EPYC).", "search for a cluster's structures on the learned potential PET-OMat-S v1.0.0 (56 atoms): 241 s on 8 vCPUs (AMD EPYC).", "r²SCAN+rVV10 points of a first look at a cluster, in our DFT code, 12 runs (56 atoms): 87 to 204 s each on 8 vCPUs (AMD EPYC).", "r²SCAN+rVV10 points of a first look at a cluster (first steps chosen on PET-MAD-S v1.6.0, corrected to them), in our DFT code, 5 runs (56 atoms): 115 to 280 s each on 8 vCPUs (AMD EPYC, Intel Xeon).", "r²SCAN+rVV10 points of a first look at a cluster (first steps chosen on PET-OMat-S v1.0.0, corrected to them), in our DFT code, 6 runs (56 atoms): 107 to 196 s each on 8 vCPUs (AMD EPYC, Intel Xeon).", "r²SCAN+rVV10 points that relax a cluster, in our DFT code, 5 runs (56 atoms): 204 to 650 s each on 8 vCPUs (AMD EPYC).", "r²SCAN+rVV10 points that relax a cluster (first steps chosen on PET-MAD-S v1.6.0, corrected to them), in our DFT code, 2 runs (56 atoms): 136 to 325 s each on 8 vCPUs (AMD EPYC).", "r²SCAN+rVV10 points that relax a cluster (first steps chosen on PET-OMat-S v1.0.0, corrected to them), in our DFT code (56 atoms): 283 s on 8 vCPUs (AMD EPYC).", "r²SCAN+rVV10 points that relax a cluster, with the search for lower states (first steps chosen on PET-MAD-S v1.6.0, corrected to them), in our DFT code, 2 runs (56 atoms): 815 to 1,021 s each on 16 vCPUs (AMD EPYC).", "r²SCAN+rVV10 points that relax a cluster, with the search for lower states, in our DFT code, 2 runs (56 atoms): 669 to 1,289 s each on 16 vCPUs (AMD EPYC).", "PBEsol points that relax a cluster, with the search for lower states, in our DFT code (56 atoms): 360 s on 16 vCPUs (Intel Xeon).", "rev-vdW-DF2 points that relax a cluster, with the search for lower states, in our DFT code (56 atoms): 288 s on 16 vCPUs (AMD EPYC).", "r²SCAN+rVV10 single points of a cluster lifted off its slab, with the search for lower states, in our DFT code, 2 runs (6 atoms): 1,113 to 1,488 s each on 8 vCPUs (AMD EPYC).", "PBEsol points that relax a cluster, with the search for lower states (first steps chosen on PET-MAD-S v1.6.0, corrected to them), in our DFT code (56 atoms): 257 s on 16 vCPUs (AMD EPYC).", "rev-vdW-DF2 points that relax a cluster, with the search for lower states (first steps chosen on PET-MAD-S v1.6.0, corrected to them), in our DFT code (56 atoms): 243 s on 16 vCPUs (AMD EPYC)."]}